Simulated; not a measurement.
{"formula": "Fr2AgSbCl6", "space_group": "Fm-3m", "property": "Bader charges", "method": {"name": "r²SCAN+rVV10, with Bader's analysis of the density", "program": "our DFT code", "known_error": "In our tests on over 100 crystals, our DFT code's and VASP's mean charges of an element differed by 0.01 e in the median, and by about 0.3 e at most, in perchlorates, where our DFT code's match a calculation with all the electrons."}, "notes": ["A Bader charge is not an oxidation state: in a salt it's usually smaller, and in an alloy it also counts how the atoms share the space.", "Our own script averages the atoms' charges, and gives any maximum of the density on a bond between two like atoms of a non-metal or metalloid to those atoms.", "The values leave out spin–orbit coupling.", "The remaining notes are on the crystal's structure and ground state.", "Nearly all the compounds of Fr from which the hull is built are copies of like elements' compounds, so a missing competing phase is likelier than usual.", "r²SCAN+rVV10 puts Cu's and Ag's filled d levels too high, so such a compound's gap is typically 1 to 2 eV too narrow, and can close."], "structure": {"cell": {"a": 10.664}, "sites": [["Fr", "8c", 0.25, 0.25, 0.25], ["Ag", "4a", 0, 0, 0], ["Sb", "4b", 0.5, 0.5, 0.5], ["Cl", "24e", 0.2516, 0, 0]], "relaxed_in": "r²SCAN+rVV10", "starting_structure": "a guess, made by putting other elements into another crystal's structure, with its cell estimated from like compounds, by learned potentials and a fit to DFT's volumes"}, "values": {"mean_charges_e": {"Fr": 0.89, "Ag": 0.65, "Sb": 1.66, "Cl": -0.68}, "mean_basin_volumes_Å3": {"Fr": 41.6, "Ag": 18.3, "Sb": 18.2, "Cl": 30.6}}, "ground_state": {"method": "r²SCAN+rVV10", "program": "our DFT code", "energy_above_hull_meV_per_atom": 0, "magnetic_order": "none"}, "run_times": {"this_property": ["Our DFT code, r²SCAN+rVV10 single point with Bader charges (10 atoms, 5×5×5 k-mesh): 31 s on 4 vCPUs (Intel Xeon)."]}}